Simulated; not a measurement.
{"series": "Paramagnetic pairs with S on a site of N in wurtzite GaN, at the charge +1", "what_changes": "its partner (a small v is a vacancy)", "about": "These values are gathered from the members' own records, and the series may have further members that aren't given here. A pair of members is compared in the methods that have both. The methods disagree on it if two put it in opposite orders, each by more than any stated margin, and it's otherwise too close to tell if one is within that margin. Signs are counted likewise. A percentage is null where the mean size is within the margin. Agreement between methods doesn't show that they're right.", "quantities": [{"quantity": "the principal hyperfine coupling of ⁶⁹Ga, for the shell and along the axis where it's largest in HSE06, in MHz", "methods_and_checks": ["These are calculated by DFT in VASP, in HSE06, a dielectric-dependent PBE0, r²SCAN and PBEsol, all at HSE06's static structure, with no spin–orbit coupling. Even in the hybrids, a small isotropic part can be off by tens of per cent or more for that reason, as each record's tests on radicals show. Each cell has one k-point. For the same spin density a coupling goes as 1/S. Against measured couplings, HSE06's median error in size was 7% for nuclei other than transition-metal guests' own, which passed our check, and 39% for those, which missed it: d³ and d⁵ ions were too small, and the d⁷ and d⁸ ions of Co, Ni and Cu too large."], "members": [{"member": "Ca_Ga, S = 1/2", "HSE06": -99.9, "DD-PBE0": -94.8, "r²SCAN": -94.2, "PBEsol": -61.6}, {"member": "Cd_Ga, S = 1/2", "note": "In PBEsol this coupling differs between the one k-point and a mesh by 10% of the larger.", "HSE06": -99.1, "DD-PBE0": -86.7, "r²SCAN": -72.8, "PBEsol": -44.7}, {"member": "Fe_Ga, S = 5/2", "HSE06": 9.67, "DD-PBE0": 10.5, "r²SCAN": 11.2, "PBEsol": 14.4}, {"member": "Li_Ga, S = 1", "HSE06": -51.9, "DD-PBE0": -50.1, "r²SCAN": -52.9, "PBEsol": -39.0}, {"member": "Mn_Ga, S = 2", "HSE06": 19.5, "DD-PBE0": 20.6, "r²SCAN": 23.6, "PBEsol": 25.3}, {"member": "v_Ga, S = 3/2", "note": "another state is close", "HSE06": -35.5, "DD-PBE0": -34.3, "r²SCAN": -36.6, "PBEsol": -31.8}, {"member": "v_N, S = 1/2", "HSE06": 1010.0, "DD-PBE0": 1005.0, "r²SCAN": 1022.0, "PBEsol": 966.0}], "agreement": {"margin": 1.0, "all methods": {"on_each_member's_sign": {"agree": 7, "disagree": 0}, "on_each_pair's_order": {"agree": 20, "disagree": 0, "too_close_to_tell": 1}}, "DD-PBE0 against HSE06": {"on_each_member's_sign": {"agree": 7, "disagree": 0}, "on_each_pair's_order": {"agree": 20, "disagree": 0, "too_close_to_tell": 1}, "mean_difference": 2.49, "mean_absolute_difference_as_percent_of_the_mean_size": 2.1, "mean_absolute_difference_in_changes_between_members_as_percent_of_their_mean_size": 1.7}, "r²SCAN against HSE06": {"on_each_member's_sign": {"agree": 7, "disagree": 0}, "on_each_pair's_order": {"agree": 20, "disagree": 0, "too_close_to_tell": 1}, "mean_difference": 6.79, "mean_absolute_difference_as_percent_of_the_mean_size": 3.9, "mean_absolute_difference_in_changes_between_members_as_percent_of_their_mean_size": 3.1}, "PBEsol against HSE06": {"on_each_member's_sign": {"agree": 7, "disagree": 0}, "on_each_pair's_order": {"agree": 20, "disagree": 0, "too_close_to_tell": 1}, "mean_difference": 10.8, "mean_absolute_difference_as_percent_of_the_mean_size": 12.4, "mean_absolute_difference_in_changes_between_members_as_percent_of_their_mean_size": 10.3}}}, {"quantity": "the principal hyperfine coupling of ¹⁴N, for the shell and along the axis where it's largest in HSE06, in MHz", "methods_and_checks": ["These are calculated by DFT in VASP, in HSE06, a dielectric-dependent PBE0, r²SCAN and PBEsol, all at HSE06's static structure, with no spin–orbit coupling. Even in the hybrids, a small isotropic part can be off by tens of per cent or more for that reason, as each record's tests on radicals show. Each cell has one k-point. For the same spin density a coupling goes as 1/S. Against measured couplings, HSE06's median error in size was 7% for nuclei other than transition-metal guests' own, which passed our check, and 39% for those, which missed it: d³ and d⁵ ions were too small, and the d⁷ and d⁸ ions of Co, Ni and Cu too large."], "members": [{"member": "Ca_Ga, S = 1/2", "HSE06": 102.0, "DD-PBE0": 94.2, "r²SCAN": 106.0, "PBEsol": 54.0}, {"member": "Cd_Ga, S = 1/2", "note": "In PBEsol this coupling differs between the one k-point and a mesh by 14% of the larger.", "HSE06": 66.8, "DD-PBE0": 54.0, "r²SCAN": 45.4, "PBEsol": 24.8}, {"member": "Fe_Ga, S = 5/2", "HSE06": 5.81, "DD-PBE0": 5.65, "r²SCAN": 7.11, "PBEsol": 4.83}, {"member": "Li_Ga, S = 1", "HSE06": 49.3, "DD-PBE0": 46.3, "r²SCAN": 55.6, "PBEsol": 28.8}, {"member": "Mn_Ga, S = 2", "HSE06": 4.18, "DD-PBE0": 4.38, "r²SCAN": 5.1, "PBEsol": 5.41}, {"member": "v_Ga, S = 3/2", "note": "another state is close", "HSE06": 38.1, "DD-PBE0": 36.7, "r²SCAN": 45.9, "PBEsol": 29.7}, {"member": "v_N, S = 1/2", "HSE06": 30.4, "DD-PBE0": 30.0, "r²SCAN": 31.9, "PBEsol": 28.3}], "agreement": {"margin": 1.0, "all methods": {"on_each_member's_sign": {"agree": 7, "disagree": 0}, "on_each_pair's_order": {"agree": 15, "disagree": 3, "too_close_to_tell": 3}}, "DD-PBE0 against HSE06": {"on_each_member's_sign": {"agree": 7, "disagree": 0}, "on_each_pair's_order": {"agree": 21, "disagree": 0}, "mean_difference": -3.62, "mean_absolute_difference_as_percent_of_the_mean_size": 8.7, "mean_absolute_difference_in_changes_between_members_as_percent_of_their_mean_size": 13.1}, "r²SCAN against HSE06": {"on_each_member's_sign": {"agree": 7, "disagree": 0}, "on_each_pair's_order": {"agree": 19, "disagree": 1, "too_close_to_tell": 1}, "mean_difference": 0.06, "mean_absolute_difference_as_percent_of_the_mean_size": 14.6, "mean_absolute_difference_in_changes_between_members_as_percent_of_their_mean_size": 23.3}, "PBEsol against HSE06": {"on_each_member's_sign": {"agree": 7, "disagree": 0}, "on_each_pair's_order": {"agree": 15, "disagree": 3, "too_close_to_tell": 3}, "mean_difference": -17.2, "mean_absolute_difference_as_percent_of_the_mean_size": 41.5, "mean_absolute_difference_in_changes_between_members_as_percent_of_their_mean_size": 57.1}}}]}